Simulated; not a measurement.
{"series": "Adsorption of Hf(NMe2)4 on β-Si₃N₄(0001), beyond DFT", "what_changes": "how the surface is ended", "about": "These values are gathered from the members' own records, and the series may have further members that aren't given here. A pair of members is compared in the methods that have both. The methods disagree on it if two put it in opposite orders, each by more than any stated margin, and it's otherwise too close to tell if one is within that margin. Signs are counted likewise. A percentage is null where the mean size is within the margin. Agreement between methods doesn't show that they're right.", "quantities": [{"quantity": "adsorption energy, in eV", "methods_and_checks": ["Plane-wave PAW DFT, with one adsorbate in a periodic slab's cell. A learned potential proposed the poses, r²SCAN+rVV10 relaxed the best, and the other functionals took its lowest structure, which they relaxed again on metals and left as it was elsewhere, so another form may be lower in them. Each value is for the lowest structure found in which the adsorbate stays whole, counted from the clean slab and the free adsorbate, and is negative for binding. A member that reacted in every start, or in effect in its lowest structure, is missing. Reactions weren't searched for and no barrier was calculated, so a member with no remark on a lower product may be only metastable too. Members can also differ in their cell, as each one's coverage shows, and unlike surfaces in their slab's thickness and in how fully they're ended. The methods beyond DFT are single points on r²SCAN+rVV10's structures. The RPA takes the whole slab and PBEsol's orbitals, and rSE adds renormalised single excitations. A CCSD(T)-corrected value is RPA+rSE's on the slab, or failing that r²SCAN+rVV10's, plus CCSD(T)'s difference from it on a capped cluster."], "members": [{"member": "bare β-Si₃N₄(0001)", "note": "0.7 per nm²; Hf bonded to the surface's N at 2.33 Å, with 1 Hf–N bond much stretched; counted from a metastable form of the clean slab; in r²SCAN+rVV10 its class is unchecked against measurements; its own record has a doubt; in CCSD(T) its class is unchecked against measurements", "CCSD(T)-corrected": -8.9, "RPA+rSE": -8.83, "RPA": -8.55, "r²SCAN+rVV10": -8.63, "rev-vdW-DF2": -7.84, "RPBE-D3": -7.41, "HSE06-D3": -9.08, "ωB97M-V": -9.31}, {"member": "β-Si₃N₄(0001) with 6.0 F and 6.0 NH per nm²", "note": "0.7 per nm²; no bond to the surface; in r²SCAN+rVV10 its class is unchecked against measurements; in CCSD(T) its class is unchecked against measurements; a value beyond DFT has a doubt", "CCSD(T)-corrected": -0.55, "RPA+rSE": -0.61, "RPA": -0.4, "r²SCAN+rVV10": -0.71, "rev-vdW-DF2": -0.55, "RPBE-D3": -0.62, "HSE06-D3": -0.74, "ωB97M-V": -0.75}, {"member": "β-Si₃N₄(0001) with 6.0 NH₂ and 6.0 NH per nm²", "note": "0.7 per nm²; hydrogen-bonded; in r²SCAN+rVV10 its class is unchecked against measurements; in CCSD(T) its class is unchecked against measurements; a value beyond DFT has a doubt", "CCSD(T)-corrected": -0.77, "RPA+rSE": -0.83, "RPA": -0.6, "r²SCAN+rVV10": -0.92, "rev-vdW-DF2": -0.75, "RPBE-D3": -0.93, "HSE06-D3": -0.95, "ωB97M-V": -0.96}, {"member": "β-Si₃N₄(0001) with 6.0 OH and 6.0 NH per nm²", "note": "0.7 per nm²; hydrogen-bonded; counted from a metastable form of the clean slab; the search also met a lower product of a reaction, at -2.04 eV in r²SCAN+rVV10; in r²SCAN+rVV10 its class is unchecked against measurements; in CCSD(T) its class is unchecked against measurements; a value beyond DFT has a doubt", "CCSD(T)-corrected": -0.84, "RPA+rSE": -0.92, "RPA": -0.68, "r²SCAN+rVV10": -1.04, "rev-vdW-DF2": -0.86, "RPBE-D3": -0.89, "HSE06-D3": -1.03, "ωB97M-V": -1.05}], "agreement": {"margin": 0.05, "all methods": {"on_each_member's_sign": {"agree": 4, "disagree": 0}, "on_each_pair's_order": {"agree": 5, "disagree": 0, "too_close_to_tell": 1}}, "RPA+rSE against CCSD(T)-corrected": {"on_each_member's_sign": {"agree": 4, "disagree": 0}, "on_each_pair's_order": {"agree": 6, "disagree": 0}, "mean_difference": -0.0325, "mean_absolute_difference_as_percent_of_the_mean_size": 2.4, "mean_absolute_difference_in_changes_between_members_as_percent_of_their_mean_size": 1.8}, "RPA against CCSD(T)-corrected": {"on_each_member's_sign": {"agree": 4, "disagree": 0}, "on_each_pair's_order": {"agree": 6, "disagree": 0}, "mean_difference": 0.207, "mean_absolute_difference_as_percent_of_the_mean_size": 7.5, "mean_absolute_difference_in_changes_between_members_as_percent_of_their_mean_size": 2.4}, "r²SCAN+rVV10 against CCSD(T)-corrected": {"on_each_member's_sign": {"agree": 4, "disagree": 0}, "on_each_pair's_order": {"agree": 6, "disagree": 0}, "mean_difference": -0.06, "mean_absolute_difference_as_percent_of_the_mean_size": 7.1, "mean_absolute_difference_in_changes_between_members_as_percent_of_their_mean_size": 5.7}, "rev-vdW-DF2 against CCSD(T)-corrected": {"on_each_member's_sign": {"agree": 4, "disagree": 0}, "on_each_pair's_order": {"agree": 6, "disagree": 0}, "mean_difference": 0.265, "mean_absolute_difference_as_percent_of_the_mean_size": 9.9, "mean_absolute_difference_in_changes_between_members_as_percent_of_their_mean_size": 13.0}, "RPBE-D3 against CCSD(T)-corrected": {"on_each_member's_sign": {"agree": 4, "disagree": 0}, "on_each_pair's_order": {"agree": 5, "disagree": 0, "too_close_to_tell": 1}, "mean_difference": 0.303, "mean_absolute_difference_as_percent_of_the_mean_size": 16.0, "mean_absolute_difference_in_changes_between_members_as_percent_of_their_mean_size": 19.8}, "HSE06-D3 against CCSD(T)-corrected": {"on_each_member's_sign": {"agree": 4, "disagree": 0}, "on_each_pair's_order": {"agree": 6, "disagree": 0}, "mean_difference": -0.185, "mean_absolute_difference_as_percent_of_the_mean_size": 6.7, "mean_absolute_difference_in_changes_between_members_as_percent_of_their_mean_size": 0.2}, "ωB97M-V against CCSD(T)-corrected": {"on_each_member's_sign": {"agree": 4, "disagree": 0}, "on_each_pair's_order": {"agree": 6, "disagree": 0}, "mean_difference": -0.253, "mean_absolute_difference_as_percent_of_the_mean_size": 9.1, "mean_absolute_difference_in_changes_between_members_as_percent_of_their_mean_size": 2.7}}}]}